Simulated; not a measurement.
{"formula": "BaLa5Ag6", "space_group": "Cmmm", "property": "orbital make-up of the electronic states", "method": {"name": "r²SCAN, with Löwdin's projections of the states", "program": "our DFT code", "known_error": "In our tests on 61 crystals, our DFT code and VASP agreed within 0.05 eV on a centre and 1 point on a share nine times in ten, but another choice of orbitals often changes a share by 10 to 60% of itself, and typically moves a centre by 0.1 eV, or by 0.3 for an early metal's d and 0.7 for a metal's p."}, "notes": ["Our DFT code projects the states on free atoms' orbitals, made orthogonal by Löwdin's method, and our own script averages over energy, so counts and shares are approximate.", "A shell's centre is the mean energy of the middle 80% of its filled states, over all its element's atoms, and its marks are the means around their 10% and 90% points. Its count includes its share of the bonds, so a formally empty shell has one too.", "Energies are from the Fermi level, and states are counted down to −12 eV, or −17 for Ba 5p and La 5d. A shell may have gaps between its marks, so its centre is a mean and needn't be a level. Weight in a distant band can pull a mark far out, and the centre too.", "Densities of states are of both spins, and are converged to about 5%, except beside narrow peaks and in dips. Those at the Fermi level are averaged over about 0.1 eV, so beside a steep edge they take in its tail.", "The rest of the states lies in shells that aren't named, such as most elements' outer s, or in no orbital, as between the atoms. Most metals' empty p shells aren't projected on, so their neighbours' counts and shares take in part of that weight.", "The empty d shell of Ba is projected on for the shares, and not for the counts.", "The d shells of Ba and La are wide enough to take in part of the neighbours' states, so their weight in the filled states and at the Fermi level can be too high.", "The f shell of La is empty in the free atom, so its count is mixed in from other states, and its weight in the filled states and at the Fermi level depends much on the projection.", "These states are calculated without spin–orbit coupling, which would split Ba 5p."], "values": {"filled_shells": {"Ba 5p": {"electrons_per_atom": 5.9, "centre_eV": -14.03, "lower_mark_eV": -14.1, "upper_mark_eV": -14.0}, "La 5d": {"electrons_per_atom": 2.3, "centre_eV": -1.68, "lower_mark_eV": -4.9, "upper_mark_eV": -0.2}, "La 4f": {"electrons_per_atom": 0.1, "centre_eV": -1.5, "lower_mark_eV": -5.1, "upper_mark_eV": -0.1}, "Ag 4d": {"electrons_per_atom": 9.7, "centre_eV": -5.02, "lower_mark_eV": -5.3, "upper_mark_eV": -4.7}}, "states_at_the_fermi_level_per_eV_per_atom": 0.78, "mean_states_per_eV_per_atom_in_ranges_from_the_fermi_level": {"−1.5 to 0 eV": 0.59, "−0.3 to 0 eV": 0.88, "0 to 0.3 eV": 0.84, "0 to 1.5 eV": 1.39}, "shares_at_the_fermi_level_percent": {"La 5d": 58, "Ba 5d": 8, "La 4f": 7, "Ag 4d": 4, "the rest": 23}, "states_at_the_fermi_level_per_eV_per_atom_of_its_element": {"Ba 5d": 0.76, "La 5d": 1.08, "La 4f": 0.13, "Ag 4d": 0.064}}, "structure": {"cell": {"a": 5.429, "b": 16.407, "c": 7.714}, "sites": [["Ba", "2a", 0, 0, 0], ["La", "2d", 0, 0, 0.5], ["La", "4i", 0, 0.3353, 0], ["La", "4j", 0, 0.3344, 0.5], ["Ag", "4l", 0, 0.5, 0.2734], ["Ag", "8n", 0, 0.1752, 0.2559]], "relaxed_in": "r²SCAN", "starting_structure": "a guess, made by putting other elements into a known structure and scaling its cell"}, "ground_state": {"method": "r²SCAN", "program": "our DFT code", "energy_above_hull_meV_per_atom": 30, "magnetic_order": "none"}, "notes_on_the_results": {"notes": ["Within 1.5 eV of the Fermi level the density of states, per eV and atom and averaged over about 0.1 eV, is highest (4.79) at the upper end of that range. Within 1.5 eV of the Fermi level it is lowest (0.15) at the lower end of that range."]}, "run_times": {"this_property": ["Our DFT code, r²SCAN single point with density of states, 2 runs (12 atoms, 245 k-points, 1,521-point k-mesh for the density of states): 81 s to 2.1 min each on 16 vCPUs (Intel Xeon).", "Of these, the runs added for the analysis of the shells (methods run: r²SCAN) used 34 vCPU-minutes.", "Of these, the runs added for the analysis of the Fermi level (methods run: r²SCAN) used 22 vCPU-minutes.", "A calculation may also rest on runs that weren't added for it."]}}